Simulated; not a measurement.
{"material": "R-3c RhF₃(01-12) on Cmc2₁ Si₂N₂O(110)", "family": "junctions of semiconductors and insulators", "design": {"substrate": "Si2N2O", "film": "RhF3", "fit": 1}, "method": "One abrupt interface between two stoichiometric slabs in vacuum, at 0 K, with the film strained to the substrate. Indices are on the axes of each space group's standard setting. Each crystal was relaxed beforehand in r²SCAN+rVV10 in VASP. The learned potential PET-MAD ranked its faces and endings, and with D3 chose the arrangement, and but for magnetic metals and some other magnets set the film's thinning and inner displacements and each slab's far face, which DFT holds as they are. r²SCAN+rVV10 in our DFT code (PAW, 480 eV, dipole correction) relaxed up to 6 Å on each side of the interface, and the same atoms of each slab alone, for up to three pairs of endings. The values are those of the pair with the highest work of separation less the cost of its two cuts, which is the potential's less what the bare slabs gain in DFT. Band edges are those of the unstrained bulk crystals in HSE06, plus any spin–orbit shift from r²SCAN in VASP, lined up by the atoms' potentials in each slab's middle, and followed to the interface along any field there.", "check_against_measurements": {"summary": "The valence offsets were compared with published measurements on 103 pairs, whatever face was measured, and the conduction offsets on 40, many of them derived from measured gaps. They were 0.91 and 0.93 eV off (root mean square). Half of the valence offsets were within 0.38 eV, but 19 missed by over 1 eV, and the worst by 3.9 eV. Sorted afterwards, those with a face that is said to be made neutral by a partly filled plane, or with a warning of a field, did no better than predicting no change, and those with a gap of over 6 eV were about 1.2 eV off. The work and the dipole are unchecked. About a fifth of the library was added after this comparison: most of its magnets, ordered alloys and semimetals, every crystal of over 24 atoms, and those with Pr, Nd or a noble gas.", "properties": {"valence offset": {"bar": "missed, with a mean error in a change of 0.92 eV, against a bar of 0.35 and 1.76 for predicting no change", "least_change_taken_as_resolved": "0.95 eV"}, "conduction offset": {"bar": "missed, with a mean error in a change of 0.70 eV, against a bar of 0.35 and 1.42 for predicting no change", "least_change_taken_as_resolved": "0.95 eV"}}}, "known_limit": "Our DFT code often warns that a k-mesh, which is shifted off Γ, lacks the crystal's symmetry. For 107 bulk crystals with that warning, the HSE06 gaps were within 0.1 eV of VASP's. Its effect on the slabs is untested.", "warnings": ["Nothing tests how far the two crystals would react in time, or whether this interface could be grown. Other faces, endings or oxygen contents can give very different values."], "caution": "Some of these results are doubtful; see the notes after them.", "substrate": {"formula": "Si2N2O", "space_group": "Cmc2_1", "lattice_lengths_A": [8.874, 5.489, 4.849], "face": "(110)", "cells_in_the_ending": 1, "outer_planes_before_relaxing": "SiN, O at 0.6 Å, N at 1.2 Å, Si₂ at 1.6 Å", "on_the_relaxed_bare_face": "each element's outermost atom lies at a depth of 0.0 Å for N, 0.4 Å for Si and 0.5 Å for O", "hse06_gap_eV": 6.65, "r2scan_rvv10_gap_without_spin_orbit_coupling_eV": 5.54, "spin_orbit_coupling_included": false, "bare_ionisation_energy_eV": 7.83, "bare_electron_affinity_eV": 1.18}, "film": {"formula": "RhF3", "space_group": "R-3c", "lattice_lengths_A": [4.837, 4.837, 13.542], "face": "(01-12)", "cells_in_the_ending": 1, "outer_planes_before_relaxing": "F, F₂ at 1.2 Å, Rh₂ at 1.8 Å, F₂ at 2.4 Å (the cut goes through a plane of F₂, and leaves it partly filled, with F)", "on_the_relaxed_bare_face": "each element's outermost atom lies at a depth of 0.0 Å for F and 1.7 Å for Rh", "note": "The lattice lengths are the unstrained crystal's, and the bare levels the strained film's.", "hse06_gap_eV": 3.2, "r2scan_rvv10_gap_without_spin_orbit_coupling_eV": 1.43, "spin_orbit_coupling_included": true, "bare_ionisation_energy_eV": 9.57, "bare_electron_affinity_eV": 6.37}, "fit": "1 cell of RhF₃(01-12) on 1 of Si₂N₂O(110), with [2-1-10] along [001], in 25.3 Å² and 96 atoms; the film is strained by +0.2% and −1.7% in the plane and +0.3% along its normal", "values": {"valence_offset_eV": -0.38, "conduction_offset_eV": -3.82, "work_of_separation_J_per_m2": 2.09, "shortest_distance_across_A": 1.75, "interface_dipole_eV": 1.37, "alignment": "staggered (type II), with the lower conduction edge in RhF₃ and the higher valence edge in Si₂N₂O"}, "standard_errors": {}, "definitions": {"valence_offset_eV": "The film's valence edge less the substrate's.", "conduction_offset_eV": "The film's conduction edge less the substrate's.", "work_of_separation_J_per_m2": "The energy to part the interface into two relaxed slabs, with the film still strained.", "shortest_distance_across_A": "The shortest distance between an atom of the substrate and one of the film.", "interface_dipole_eV": "How far joining raises the film's levels against the substrate's, from where a common vacuum level puts them."}, "search": ["the learned potential PET-MAD, with D3's dispersion, relaxed 32 placings, and has a work of separation of 2.14 J/m² for this one", "Si₂N₂O ends, before relaxing and in one cell of its face, in SiN, O at 0.6 Å, N at 1.2 Å, Si₂ at 1.6 Å", "RhF₃ ends, before relaxing and in one cell of its face, in F, F₂ at 1.2 Å, Rh₂ at 1.8 Å, F₂ at 2.4 Å (the cut goes through a plane of F₂, and leaves it partly filled, with F)"], "other_endings": [], "bonding": "shortest distance across 1.75 Å (F–Si, the film's atom first); contacts within 1.17 times their covalent radii and 0.7 Å of both atoms' shortest: F–Si 4.0 per nm² at 1.75 Å, Rh–N 4.0 per nm² at 2.08 Å", "structure": {"cell_A": [[4.849, 0.0, 0.0], [0.0, 5.217, 0.0], [0.0, 0.0, 56.0]], "symbols": "N Si O N Si Si N O Si N N Si O N Si Si N O Si N N Si O N Si Si N O Si N N Si O N Si Si N O Si N F F F Rh Rh F F F F F F Rh Rh F F F F F F Rh Rh F F F F F F Rh Rh F F F F F F Rh Rh F F F F F F Rh Rh F F F F F F Rh Rh F F F", "substrate_atoms": 40, "positions_from_the_learned_potential_A": [[0.73, 2.26, 6.81], [2.23, 2.62, 7.22], [2.81, 4.1, 7.33], [3.18, 1.46, 7.97], [0.03, 1.68, 8.21], [2.43, 0.01, 8.49], [0.75, 0.19, 8.78], [0.22, 2.77, 9.44], [4.85, 4.31, 9.89], [3.17, 4.71, 9.95], [0.75, 4.51, 11.43], [2.42, 4.88, 11.5], [2.68, 1.17, 12.03], [3.17, 3.77, 12.59], [4.85, 4.01, 12.9], [2.42, 2.33, 13.14], [0.75, 2.56, 13.46], [0.25, 5.16, 14.02], [4.85, 1.45, 14.55], [3.17, 1.84, 14.62], [0.75, 1.61, 16.09], [2.42, 1.99, 16.16], [2.68, 3.5, 16.69], [3.17, 0.89, 17.25], [4.85, 1.12, 17.57], [2.42, 4.66, 17.81], [0.75, 4.89, 18.12], [0.25, 2.27, 18.68], [0.0, 3.78, 19.23], [3.18, 4.2, 19.29], [0.78, 3.9, 20.73], [2.43, 4.36, 20.85], [2.65, 0.68, 21.39], [3.2, 3.26, 21.94], [0.02, 3.52, 22.24], [2.44, 1.82, 22.56], [0.79, 2.14, 22.9], [0.5, 4.83, 23.07], [4.8, 0.94, 23.74], [3.17, 1.22, 24.0], [0.9, 1.87, 49.19], [3.37, 2.55, 48.17], [4.15, 5.15, 48.19], [0.12, 1.61, 47.51], [2.55, 4.21, 47.51], [1.74, 0.69, 46.88], [0.89, 3.31, 46.88], [3.3, 4.0, 45.7], [4.07, 1.38, 45.7], [0.81, 4.69, 44.54], [1.65, 2.08, 44.54], [2.45, 3.78, 43.92], [0.02, 1.17, 43.91], [4.08, 2.86, 43.28], [3.25, 0.25, 43.28], [0.86, 0.95, 42.13], [1.62, 3.55, 42.13], [3.24, 1.64, 40.97], [4.08, 4.26, 40.97], [0.03, 0.73, 40.34], [2.45, 3.34, 40.34], [1.66, 5.03, 39.71], [0.82, 2.42, 39.71], [3.28, 3.12, 38.56], [4.04, 0.5, 38.56], [0.82, 3.81, 37.39], [1.66, 1.2, 37.4], [2.45, 2.89, 36.77], [0.03, 0.28, 36.77], [4.08, 1.97, 36.14], [3.25, 4.58, 36.14], [0.86, 0.06, 34.98], [1.62, 2.67, 34.98], [3.24, 0.76, 33.82], [4.08, 3.37, 33.83], [0.03, 5.06, 33.2], [2.45, 2.45, 33.2], [1.66, 4.14, 32.57], [0.82, 1.53, 32.57], [3.28, 2.23, 31.41], [4.04, 4.84, 31.41], [0.82, 2.93, 30.25], [1.66, 0.32, 30.26], [2.45, 2.01, 29.62], [0.03, 4.62, 29.64], [4.08, 1.09, 29.0], [3.26, 3.7, 28.99], [0.86, 4.44, 27.86], [1.66, 1.8, 27.81], [3.16, 5.05, 26.67], [4.07, 2.37, 26.72], [4.77, 4.08, 26.14], [2.47, 1.54, 25.94], [1.57, 3.22, 25.43], [0.64, 0.69, 25.31], [3.84, 3.69, 24.53]], "relaxed_positions_A": [[0.73, 2.26, 6.81], [2.23, 2.62, 7.22], [2.81, 4.1, 7.33], [3.18, 1.46, 7.97], [0.03, 1.68, 8.21], [2.43, 0.01, 8.49], [0.75, 0.19, 8.78], [0.22, 2.77, 9.44], [4.85, 4.31, 9.89], [3.17, 4.71, 9.95], [0.75, 4.51, 11.43], [2.42, 4.88, 11.5], [2.68, 1.17, 12.03], [3.17, 3.77, 12.59], [4.85, 4.01, 12.9], [2.42, 2.33, 13.14], [0.75, 2.56, 13.46], [0.25, 5.16, 14.02], [4.85, 1.45, 14.55], [3.17, 1.84, 14.62], [0.75, 1.61, 16.09], [2.42, 1.99, 16.16], [2.68, 3.5, 16.69], [3.17, 0.89, 17.25], [4.85, 1.12, 17.57], [2.42, 4.66, 17.81], [0.75, 4.89, 18.12], [0.25, 2.27, 18.68], [0.0, 3.78, 19.21], [3.18, 4.2, 19.3], [0.77, 3.9, 20.74], [2.43, 4.35, 20.85], [2.65, 0.66, 21.41], [3.19, 3.25, 21.96], [0.01, 3.51, 22.24], [2.43, 1.8, 22.57], [0.77, 2.12, 22.91], [0.48, 4.79, 23.12], [4.77, 0.92, 23.74], [3.15, 1.19, 24.02], [0.91, 1.9, 49.2], [3.37, 2.57, 48.18], [4.16, 5.18, 48.2], [0.12, 1.64, 47.52], [2.55, 4.23, 47.52], [1.74, 0.72, 46.89], [0.9, 3.33, 46.89], [3.3, 4.02, 45.71], [4.07, 1.41, 45.7], [0.82, 4.72, 44.54], [1.65, 2.11, 44.55], [2.45, 3.8, 43.93], [0.02, 1.19, 43.92], [4.09, 2.88, 43.29], [3.25, 0.28, 43.29], [0.86, 0.98, 42.14], [1.62, 3.58, 42.14], [3.24, 1.67, 40.98], [4.08, 4.28, 40.98], [0.03, 0.75, 40.35], [2.45, 3.36, 40.35], [1.66, 5.05, 39.72], [0.82, 2.44, 39.72], [3.29, 3.14, 38.56], [4.04, 0.53, 38.56], [0.82, 3.84, 37.4], [1.66, 1.23, 37.41], [2.45, 2.92, 36.78], [0.03, 0.31, 36.78], [4.09, 2.0, 36.15], [3.25, 4.61, 36.15], [0.86, 0.09, 34.99], [1.62, 2.7, 34.99], [3.24, 0.79, 33.83], [4.08, 3.4, 33.84], [0.03, 5.09, 33.21], [2.45, 2.48, 33.21], [1.66, 4.17, 32.58], [0.82, 1.56, 32.57], [3.29, 2.26, 31.42], [4.04, 4.86, 31.42], [0.82, 2.95, 30.26], [1.66, 0.35, 30.27], [2.45, 2.04, 29.63], [0.04, 4.65, 29.65], [4.09, 1.12, 29.02], [3.26, 3.73, 29.01], [0.87, 4.47, 27.88], [1.65, 1.84, 27.82], [3.15, 5.07, 26.7], [4.05, 2.38, 26.77], [4.76, 4.08, 26.17], [2.46, 1.56, 25.95], [1.54, 3.23, 25.44], [0.62, 0.69, 25.33], [3.81, 3.64, 24.6]], "largest_force_eV_per_A": 0.043}, "notes_on_the_results": {"warnings": ["Alone, the slab of RhF₃ has states deep in its gap, as a face that isn't fully reconstructed does. Its bare levels, the dipole and the work may therefore be far from a real surface's, and so may the line-up where the crystals hardly bond."]}, "run_times": ["structure search with the learned potential PET-MAD and D3 (96 atoms): 160 s on 16 vCPUs (AMD EPYC).", "r²SCAN+rVV10 potentials and edges of a bulk crystal in our DFT code, 2 runs (8 to 10 atoms): 4 to 12 s each on 16 vCPUs (AMD EPYC).", "HSE06 band edges of a bulk crystal in our DFT code, 2 runs (8 to 10 atoms): 6 to 7 s each on 16 vCPUs (AMD EPYC).", "r²SCAN+rVV10 relaxation of a slab in our DFT code, 3 runs (40 to 96 atoms): 28 to 814 s each on 16 vCPUs (AMD EPYC, Intel Xeon).", "r²SCAN+rVV10 single point of a slab in our DFT code, 3 runs (40 to 96 atoms): 11 to 115 s each on 16 vCPUs (AMD EPYC, Intel Xeon)."]}